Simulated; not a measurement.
{"series": "Adsorption of O on monoclinic HfO₂(-111)", "what_changes": "how the surface is ended", "about": "These values are gathered from the members' own records, and the series may have further members that aren't given here. A pair of members is compared in the methods that have both. The methods disagree on it if two put it in opposite orders, each by more than any stated margin, and it's otherwise too close to tell if one is within that margin. Signs are counted likewise. A percentage is null where the mean size is within the margin. Agreement between methods doesn't show that they're right.", "quantities": [{"quantity": "adsorption energy, in eV", "methods_and_checks": ["Plane-wave PAW DFT, with one adsorbate in a periodic slab's cell. A learned potential proposed the poses, r²SCAN+rVV10 relaxed the best, and the other functionals took its lowest structure, which they relaxed again on metals and left as it was elsewhere, so another form may be lower in them. Each value is for the lowest structure found in which the adsorbate stays whole, counted from the clean slab and the free adsorbate, and is negative for binding. A member that reacted in every start, or in effect in its lowest structure, is missing. Reactions weren't searched for and no barrier was calculated, so a member with no remark on a lower product may be only metastable too. Members can also differ in their cell, as each one's coverage shows, and unlike surfaces in their slab's thickness and in how fully they're ended."], "members": [{"member": "bare monoclinic HfO₂(-111)", "note": "0.8 per nm²; O bonded to the surface's Hf at 2.18 Å; its class is unchecked against measurements", "r²SCAN+rVV10": -2.71, "rev-vdW-DF2": -2.94, "RPBE-D3": -2.47, "HSE06-D3": -2.49, "ωB97M-V": -2.55}, {"member": "chlorinated monoclinic HfO₂(-111), with 2.3 terminal Cl and 6.9 bridging Cl per nm²", "note": "0.8 per nm²; O bonded to the surface's Hf at 2.01 Å, with 3 Hf–Cl bonds of the slab opened, reaching below the outermost atoms; its class is unchecked against measurements", "r²SCAN+rVV10": -4.39, "rev-vdW-DF2": -4.83, "RPBE-D3": -4.5, "HSE06-D3": -4.17, "ωB97M-V": -4.39}, {"member": "fluorinated monoclinic HfO₂(-111), with 18.3 F per nm²", "note": "0.8 per nm²; O bonded to the surface's Hf at 2.23 Å, with 2 Hf–O and 2 Hf–F bonds of the slab opened, reaching below the outermost atoms; counted from a metastable form of the clean slab; its class is unchecked against measurements", "r²SCAN+rVV10": -1.65, "rev-vdW-DF2": -2.04, "RPBE-D3": -1.68, "HSE06-D3": -1.39, "ωB97M-V": -1.55}, {"member": "hydroxylated monoclinic HfO₂(-111), with 2.3 terminal OH and 2.3 bridging OH per nm²", "note": "0.8 per nm²; O bonded to the surface's Hf at 2.12 Å; its class is unchecked against measurements", "r²SCAN+rVV10": -2.61, "rev-vdW-DF2": -2.84, "RPBE-D3": -2.34, "HSE06-D3": -2.37, "ωB97M-V": -2.41}, {"member": "hydroxylated monoclinic HfO₂(-111), with 2.3 terminal OH, 2.3 bridging OH and 2.3 H₂O per nm²", "note": "0.8 per nm²; O bonded to the surface's Hf at 2.12 Å, reaching below the outermost atoms; its class is unchecked against measurements", "r²SCAN+rVV10": -2.5, "rev-vdW-DF2": -2.73, "RPBE-D3": -2.22, "HSE06-D3": -2.28, "ωB97M-V": -2.31}], "agreement": {"margin": 0.05, "all methods": {"on_each_member's_sign": {"agree": 5, "disagree": 0}, "on_each_pair's_order": {"agree": 10, "disagree": 0}}, "rev-vdW-DF2 against r²SCAN+rVV10": {"on_each_member's_sign": {"agree": 5, "disagree": 0}, "on_each_pair's_order": {"agree": 10, "disagree": 0}, "mean_difference": -0.304, "mean_absolute_difference_as_percent_of_the_mean_size": 11.0, "mean_absolute_difference_in_changes_between_members_as_percent_of_their_mean_size": 10.2}, "RPBE-D3 against r²SCAN+rVV10": {"on_each_member's_sign": {"agree": 5, "disagree": 0}, "on_each_pair's_order": {"agree": 10, "disagree": 0}, "mean_difference": 0.13, "mean_absolute_difference_as_percent_of_the_mean_size": 6.7, "mean_absolute_difference_in_changes_between_members_as_percent_of_their_mean_size": 19.0}, "HSE06-D3 against r²SCAN+rVV10": {"on_each_member's_sign": {"agree": 5, "disagree": 0}, "on_each_pair's_order": {"agree": 10, "disagree": 0}, "mean_difference": 0.232, "mean_absolute_difference_as_percent_of_the_mean_size": 8.4, "mean_absolute_difference_in_changes_between_members_as_percent_of_their_mean_size": 1.8}, "ωB97M-V against r²SCAN+rVV10": {"on_each_member's_sign": {"agree": 5, "disagree": 0}, "on_each_pair's_order": {"agree": 10, "disagree": 0}, "mean_difference": 0.13, "mean_absolute_difference_as_percent_of_the_mean_size": 4.7, "mean_absolute_difference_in_changes_between_members_as_percent_of_their_mean_size": 8.6}}}]}